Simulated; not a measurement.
{"property": "how strain changes a point defect's energies", "host": "wurtzite AlN", "formula": "AlN", "defect": "Na on a site of Al", "symbol": "Na_Al", "method": "Plane-wave PAW DFT, in a supercell of 300 sites with one k-point at Γ, Gaussian smearing of 0.01 eV and no symmetry, at 0 K and without vibrations, dispersion or spin–orbit coupling. Each charge starts from its own lowest site, structure and spin, which a search of many sites, rebonded shapes and random moves had found in r²SCAN and HSE06, without strain. HSE06 relaxed the atoms to 0.005 eV/Å without strain, and to 0.01 at each strain of the series. DD-r²SCAN and r²SCAN each moved the atoms again, without strain. Each method has its own lattice and elastic constants, and its cutoff's middle is 510 eV in HSE06, 570 eV in DD-r²SCAN and 570 eV in r²SCAN. DD-r²SCAN is a dielectric-dependent global hybrid on r²SCAN, whose 23.6% of exact exchange is the inverse of r²SCAN's optical permittivity. G₀W₀ gives only the slope of the host's gap, on r²SCAN's orbitals and lattice and among 6×6×2 k-points, and warned that its gap or screening isn't converged. Each relaxed cell was searched for lower electronic states, with an open shell's net spin held. A strained one starts from the unstrained structure and magnetic order, so another form may come lower under strain. Dipoles come from the stress less the perfect supercell's, averaged over the defect's own symmetry. Charged formation energies have Kumagai and Oba's correction, with r²SCAN's static permittivity and its slope in the strain. Their dipoles take the band edge's own slope, in place of the program's estimated offset.", "known_error": "Against measurements, and as a share of their mean size, HSE06 missed the volumes of 12 dopants in Si, Ge, GaAs and diamond by 20% on average, the pressure shifts of 16 levels in Si, Ge, GaAs and InP by 19%, and the traceless dipoles of 6 defects in Si and diamond by 26%, with every clear sign right. Most of those levels' shifts are largely the band's own. No other host was checked, and so no oxide or nitride.", "definitions": "Strain and stress are positive in tension. The conventional cell's a lies along x and its b in the plane of x and y, and tensors are listed as xx, yy, zz, yz, xz and xy. The elastic dipole is minus the formation energy's slope in the strain, with the atoms' chemical potentials fixed. The relaxation volume is that energy's slope in the pressure, where 1 Å³ is 6.24 meV/GPa. It's the crystal's change of volume at a fixed number of sites. An atom's listed neighbours are only its nearest, and may leave out bonds that are over about a tenth longer. A charged defect's values depend on where its electrons go, and have the Fermi level tied to the valence band's top unless they name the conduction band. Where a strain splits either edge, dipoles and slopes take its mean, while the series takes the highest valence state and the lowest conduction one. Under biaxial strain the crystal is a film on the named plane with a free face, and under uniaxial stress a bar along the named direction with free sides, both by linear elasticity. Slopes are for the printed orientation under each equivalent plane or direction. The series takes at each sign the one that lowers the energy most, as if the defect could turn. Each charge is oriented and turned by itself, so the difference of two charges' printed slopes needn't be a level's. The values hold only for the printed form and its copies under the host's symmetry. Any form on an unlike site or along an unlike bond (basal instead of along c, or the reverse) wasn't strained, though it can lie close in energy and have slopes of the other sign.", "notes": ["By the search it can also take the charge +1 and +2, at which it wasn't strained."], "host_crystal": {"space_group": "P6_3mc", "a_b_c_Å": {"HSE06": [3.105, 3.105, 4.968], "DD-r²SCAN": [3.094, 3.094, 4.951], "r²SCAN": [3.107, 3.107, 4.979]}, "volume_per_atom_Å3": {"HSE06": 10.37, "DD-r²SCAN": 10.26, "r²SCAN": 10.41}, "bulk_modulus_GPa": {"HSE06": 212, "DD-r²SCAN": 220, "r²SCAN": 210}, "elastic_constants_in_HSE06_GPa": {"C11": 406, "C12": 140, "C13": 110, "C33": 381, "C44": 123, "C66": 133}, "band_gap_eV": {"HSE06": 5.62, "DD-r²SCAN": 6.79, "r²SCAN": 4.91}, "gap_under_pressure_meV_per_GPa": {"HSE06": 43.7, "DD-r²SCAN": 43.8, "r²SCAN": 42.1, "G₀W₀": 47.5}, "dipole_to_add_per_unit_charge_for_the_conduction_band_in_HSE06_eV": [12.2, 12.2, 4.4, 0.0, 0.0, 0.0]}, "states": [{"charge": 0, "net_spin_μB": 2, "structure_in_HSE06": {"point_group_within_0.04_Å": "m", "in_words": "One Na has 4 N at 2.15 to 2.20 Å and 3 Al at 3.06 to 3.10 Å, and lies on a site of Al, which in the perfect crystal has 4 neighbours at a mean 1.89 Å. The host's other largest moves are N by 0.36 Å and N by 0.36 Å. The largest moments, in μB, are 0.67 on N and 0.67 on N.", "nearest_atoms_Å": ["Na 0.00 0.00 0.00", "N -1.79 -1.03 -0.60", "N -0.01 -0.01 2.20", "N 1.81 -1.08 -0.64", "N -0.03 2.11 -0.64", "Al -1.63 -0.94 -2.41", "Al 1.54 -0.94 -2.52", "Al -0.04 1.80 -2.52"]}, "Bader_charges_and_volumes_in_HSE06": "Na +0.81 e and 7.2 Å³; the perfect host's Al +2.48 e and 3.7 Å³; the perfect host's N -2.48 e and 17.0 Å³", "elastic_dipole_eV": {"HSE06": [13.2, 13.3, 12.4, 0.1, 0.2, -0.1], "DD-r²SCAN": [13.5, 13.6, 12.5, 0.1, 0.1, -0.1], "r²SCAN": [12.6, 12.5, 12.1, 0.2, 0.4, 0.0]}, "relaxation_volume_Å3": {"HSE06": 9.8, "DD-r²SCAN": 9.6, "r²SCAN": 9.5}, "slopes_of_the_formation_energy": {"meV_per_%_of_biaxial_strain": {"(0 0 1)": {"HSE06": -194, "DD-r²SCAN": -201, "r²SCAN": -184}}, "meV_per_%_of_strain_under_uniaxial_stress": {"[1 0 0], [1 1 0]": {"HSE06": -68, "DD-r²SCAN": -71, "r²SCAN": -66}, "[0 1 0]": {"HSE06": -70, "DD-r²SCAN": -73, "r²SCAN": -65}}}}, {"charge": -1, "net_spin_μB": 1, "structure_in_HSE06": {"point_group_within_0.04_Å": "m", "in_words": "One Na has 4 N at 2.16 to 2.22 Å and 6 Al at 3.07 to 3.12 Å, and lies on a site of Al, which in the perfect crystal has 4 neighbours at a mean 1.89 Å. The host's other largest moves are N by 0.36 Å. The largest moments, in μB, are 0.68 on N.", "nearest_atoms_Å": ["Na 0.00 0.00 0.00", "N 1.79 -1.02 -0.65", "N 0.01 2.06 -0.65", "N 0.01 0.00 2.21", "N -1.83 -1.05 -0.69", "Al 1.60 -0.90 -2.46", "Al 0.02 1.84 -2.46", "Al 1.57 -0.88 2.52", "Al 0.02 1.80 2.52", "Al -1.53 -0.89 2.56", "Al -1.54 -0.89 -2.57"]}, "Bader_charges_and_volumes_in_HSE06": "Na +0.81 e and 7.0 Å³", "elastic_dipole_eV": {"HSE06": [16.8, 17.8, 6.1, 0.1, 0.1, -0.9], "DD-r²SCAN": [17.2, 18.2, 6.0, 0.1, 0.1, -0.9], "r²SCAN": [16.0, 17.2, 5.5, 0.0, -0.1, -1.1]}, "relaxation_volume_Å3": {"HSE06": 9.9, "DD-r²SCAN": 9.7, "r²SCAN": 9.5}, "relaxation_volume_with_the_Fermi_level_at_the_conduction_band_Å3": {"HSE06": 2.9, "DD-r²SCAN": 2.6, "r²SCAN": 2.8}, "slopes_of_the_formation_energy": {"meV_per_%_of_biaxial_strain": {"(0 0 1)": {"HSE06": -311, "DD-r²SCAN": -320, "r²SCAN": -302}}, "meV_per_%_of_strain_under_uniaxial_stress": {"[1 0 0], [1 1 0]": {"HSE06": -104, "DD-r²SCAN": -107, "r²SCAN": -100}, "[0 1 0]": {"HSE06": -123, "DD-r²SCAN": -127, "r²SCAN": -123}}}}, {"charge": -2, "net_spin_μB": 0, "structure_in_HSE06": {"point_group_within_0.1_Å": "3m", "in_words": "One Na has 4 N at 2.17 to 2.23 Å and 12 Al at 3.07 to 3.12 Å, and lies on a site of Al, which in the perfect crystal has 4 neighbours at a mean 1.89 Å. The host's other largest moves are N by 0.34 Å.", "nearest_atoms_Å": ["Na 0.00 0.00 0.00", "N 1.79 -1.03 -0.68", "N -1.79 -1.03 -0.68", "N 0.00 2.06 -0.68", "N 0.00 0.00 2.23", "Al 1.55 -0.90 2.50", "Al -1.55 -0.90 2.50", "Al 1.57 -0.91 -2.48", "Al -1.57 -0.91 -2.48", "Al 0.00 1.79 2.50", "Al 0.00 1.81 -2.48", "Al 3.12 -0.02 -0.02", "Al -3.12 -0.02 -0.02", "Al 1.54 2.71 -0.02", "Al -1.54 2.71 -0.02", "Al 1.58 -2.69 -0.02", "Al -1.58 -2.69 -0.02"]}, "Bader_charges_and_volumes_in_HSE06": "Na +0.81 e and 6.9 Å³", "elastic_dipole_eV": {"HSE06": [22.4, 22.4, -0.7, 0.0, 0.0, 0.0], "DD-r²SCAN": [22.9, 22.9, -0.9, 0.0, 0.0, 0.0], "r²SCAN": [21.9, 21.9, -1.5, 0.0, 0.0, 0.0]}, "relaxation_volume_Å3": {"HSE06": 10.3, "DD-r²SCAN": 10.1, "r²SCAN": 10.0}, "relaxation_volume_with_the_Fermi_level_at_the_conduction_band_Å3": {"HSE06": -3.6, "DD-r²SCAN": -3.9, "r²SCAN": -3.5}, "slopes_of_the_formation_energy": {"meV_per_%_of_biaxial_strain": {"(0 0 1)": {"HSE06": -452, "DD-r²SCAN": -463, "r²SCAN": -446}}, "meV_per_%_of_strain_under_uniaxial_stress": {"[1 0 0], [1 1 0], [0 1 0]": {"HSE06": -160, "DD-r²SCAN": -165, "r²SCAN": -159}}}}], "levels": [{"transition": "(0/-1)", "above_the_valence_band_eV": {"HSE06": 1.37, "DD-r²SCAN": 1.92, "r²SCAN": 0.94}, "growth_of_its_distance_from_the_valence_band_meV_per_GPa": {"HSE06": 1, "DD-r²SCAN": 0, "r²SCAN": 0}, "growth_of_its_distance_from_the_conduction_band_meV_per_GPa": {"HSE06": 43, "DD-r²SCAN": 43, "r²SCAN": 42}}, {"transition": "(-1/-2)", "above_the_valence_band_eV": {"HSE06": 1.84, "DD-r²SCAN": 2.4, "r²SCAN": 1.39}, "growth_of_its_distance_from_the_valence_band_meV_per_GPa": {"HSE06": 3, "DD-r²SCAN": 3, "r²SCAN": 3}, "growth_of_its_distance_from_the_conduction_band_meV_per_GPa": {"HSE06": 41, "DD-r²SCAN": 41, "r²SCAN": 39}}], "agreement_of_the_methods": "Each of the defect's volumes and slopes has 3 methods. Of the 15 that aren't close to zero, they agree on every sign, and their range is a median 5% of the largest size.", "series_in_HSE06": {"hydrostatic_pressure": {"volume_change_%": [-1.5, 0.0, 1.5], "pressure_GPa": [3.27, 0.0, -3.08], "band_gap_eV": [5.761, 5.623, 5.485], "charge_0": {"change_in_formation_energy_meV": [194, 0, -195], "mean_distance_from_Na_to_its_4_nearest_N_Å": [2.173, 2.189, 2.206]}, "charge_-1": {"change_in_formation_energy_meV": [194, 0, -196], "mean_distance_from_Na_to_its_4_nearest_N_Å": [2.169, 2.185, 2.201]}, "charge_-2": {"change_in_formation_energy_meV": [200, 0, -205], "mean_distance_from_Na_to_its_4_nearest_N_Å": [2.171, 2.186, 2.202]}, "(0/-1)_above_the_valence_band_eV": [1.372, 1.371, 1.37], "(-1/-2)_above_the_valence_band_eV": [1.842, 1.836, 1.827]}, "biaxial_strain_on_(0 0 1)": {"strain_%": [-2.0, -1.0, 0.0, 1.0, 2.0], "stress_GPa": [-10.51, -5.05, 0.0, 4.65, 8.92], "volume_change_per_unit_strain": 1.42, "band_gap_eV": [6.014, 5.84, 5.623, 5.405, 5.189], "rise_of_the_valence_top_beyond_its_mean_slope_meV": [28, -2, 0, -4, -15], "charge_0": {"change_in_formation_energy_meV": [341, 183, 0, -204, -425], "mean_distance_from_Na_to_its_4_nearest_N_Å": [2.154, 2.171, 2.189, 2.208, 2.227]}, "charge_-1": {"change_in_formation_energy_meV": [556, 304, 0, -315, -638], "mean_distance_from_Na_to_its_4_nearest_N_Å": [2.151, 2.168, 2.185, 2.203, 2.223]}, "charge_-2": {"change_in_formation_energy_meV": [817, 449, 0, -453, -904], "mean_distance_from_Na_to_its_4_nearest_N_Å": [2.153, 2.169, 2.186, 2.204, 2.223]}, "(0/-1)_above_the_valence_band_eV": [1.586, 1.493, 1.371, 1.26, 1.158], "(-1/-2)_above_the_valence_band_eV": [2.098, 1.981, 1.836, 1.698, 1.57]}, "uniaxial_stress_along_[1 0 0]_unless_another_is_named": {"strain_%": [-1.0, 0.0, 1.0], "stress_GPa": [-3.53, 0.0, 3.35], "volume_change_per_unit_strain": 0.51, "band_gap_eV": [5.698, 5.623, 5.544], "charge_0": {"direction": ["[1 0 0]", null, "[0 1 0]"], "change_in_formation_energy_meV": [62, 0, -75], "mean_distance_from_Na_to_its_4_nearest_N_Å": [2.183, 2.189, 2.197]}, "charge_-1": {"direction": ["[1 0 0]", null, "[0 1 0]"], "change_in_formation_energy_meV": [98, 0, -126], "mean_distance_from_Na_to_its_4_nearest_N_Å": [2.178, 2.185, 2.191]}, "charge_-2": {"change_in_formation_energy_meV": [156, 0, -165], "mean_distance_from_Na_to_its_4_nearest_N_Å": [2.18, 2.186, 2.193]}, "(0/-1)_above_the_valence_band_eV": [1.407, 1.371, 1.32], "(-1/-2)_above_the_valence_band_eV": [1.894, 1.836, 1.798]}}, "run_times": ["HSE06 relaxation and search for lower states of the perfect supercell, in the DFT code (300 atoms): 30 s on one H100.", "HSE06 relaxation and search for lower states, in the DFT code (300 atoms): 41 s on one H200.", "HSE06 relaxations and searches for lower states under strain of the perfect supercell, in the DFT code, 4 runs (300 atoms): 50 to 97 s each on one H200.", "HSE06 relaxations and searches for lower states under strain, in the DFT code, 3 runs (300 atoms): 193 to 209 s each on one H100.", "HSE06 relaxation and search for lower states, in the DFT code, 2 runs (300 atoms): 33 to 34 s each on one H100.", "DD-r²SCAN relaxation and search for lower states of the perfect supercell, in the DFT code (300 atoms): 43 s on one H200.", "DD-r²SCAN relaxation and search for lower states, in the DFT code (300 atoms): 47 s on one H200.", "DD-r²SCAN relaxation and search for lower states, in the DFT code, 2 runs (300 atoms): 41 to 45 s each on one H100.", "r²SCAN relaxation and search for lower states of the perfect supercell, in the DFT code (300 atoms): 66 s on 16 vCPUs (AMD EPYC).", "r²SCAN relaxation and search for lower states, in the DFT code, 3 runs (300 atoms): 86 to 243 s each on 16 vCPUs (AMD EPYC)."]}